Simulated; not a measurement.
{"series": "Adsorption of oxidants on bare tetragonal SrTiO₃(001), TiO₂-ended", "what_changes": "the oxidant", "about": "These values are gathered from the members' own records, and the series may have further members that aren't given here. A pair of members is compared in the methods that have both. The methods disagree on it if two put it in opposite orders, each by more than any stated margin, and it's otherwise too close to tell if one is within that margin. Signs are counted likewise. A percentage is null where the mean size is within the margin. Agreement between methods doesn't show that they're right.", "quantities": [{"quantity": "adsorption energy, in eV", "methods_and_checks": ["Plane-wave PAW DFT, with one adsorbate in a periodic slab's cell. A learned potential proposed the poses, r²SCAN+rVV10 relaxed the best, and the other functionals took its lowest structure, which they relaxed again on metals and left as it was elsewhere, so another form may be lower in them. Each value is for the lowest structure found in which the adsorbate stays whole, counted from the clean slab and the free adsorbate, and is negative for binding. A member that reacted in every start, or in effect in its lowest structure, is missing. Reactions weren't searched for and no barrier was calculated, so a member with no remark on a lower product may be only metastable too. Members can also differ in their cell, as each one's coverage shows, and unlike surfaces in their slab's thickness and in how fully they're ended."], "members": [{"member": "H2O", "note": "0.8 per nm²; O bonded to the surface's Ti at 2.17 Å, hydrogen-bonded", "r²SCAN+rVV10": -1.01, "rev-vdW-DF2": -0.86, "RPBE-D3": -0.75, "HSE06-D3": -1.0, "ωB97M-V": -1.02}, {"member": "O2", "note": "0.8 per nm²; O bonded to the surface's Ti at 2.46 Å; its class is unchecked against measurements", "r²SCAN+rVV10": -0.25, "rev-vdW-DF2": -0.18, "RPBE-D3": -0.08, "HSE06-D3": -0.18, "ωB97M-V": -0.21}, {"member": "O3", "note": "0.8 per nm²; O bonded to the surface's Ti at 2.07 Å; its own record has a doubt", "r²SCAN+rVV10": -1.2, "rev-vdW-DF2": -1.06, "RPBE-D3": -0.74, "HSE06-D3": -0.42}], "agreement": {"margin": 0.05, "all methods": {"on_each_member's_sign": {"agree": 3, "disagree": 0}, "on_each_pair's_order": {"agree": 2, "disagree": 1}}, "rev-vdW-DF2 against r²SCAN+rVV10": {"on_each_member's_sign": {"agree": 3, "disagree": 0}, "on_each_pair's_order": {"agree": 3, "disagree": 0}, "mean_difference": 0.12, "mean_absolute_difference_as_percent_of_the_mean_size": 14.6, "mean_absolute_difference_in_changes_between_members_as_percent_of_their_mean_size": 8.4}, "RPBE-D3 against r²SCAN+rVV10": {"on_each_member's_sign": {"agree": 3, "disagree": 0}, "on_each_pair's_order": {"agree": 2, "disagree": 0, "too_close_to_tell": 1}, "mean_difference": 0.297, "mean_absolute_difference_as_percent_of_the_mean_size": 36.2, "mean_absolute_difference_in_changes_between_members_as_percent_of_their_mean_size": 30.5}, "HSE06-D3 against r²SCAN+rVV10": {"on_each_member's_sign": {"agree": 3, "disagree": 0}, "on_each_pair's_order": {"agree": 2, "disagree": 1}, "mean_difference": 0.287, "mean_absolute_difference_as_percent_of_the_mean_size": 35.0, "mean_absolute_difference_in_changes_between_members_as_percent_of_their_mean_size": 81.1}, "ωB97M-V against r²SCAN+rVV10": {"on_each_member's_sign": {"agree": 2, "disagree": 0}, "on_each_pair's_order": {"agree": 1, "disagree": 0}, "mean_difference": 0.015, "mean_absolute_difference_as_percent_of_the_mean_size": 4.0, "mean_absolute_difference_in_changes_between_members_as_percent_of_their_mean_size": 6.6}}}]}